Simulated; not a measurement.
{"property": "segregation of a dopant, solute or vacancy to a planar fault", "host": "ZnTe", "host_structure": "zinc-blende", "fault": "intrinsic stacking fault on (1 1 1)", "guest": "Hg on a site of Zn, neutral", "series": ["Guests on sites of Zn at the intrinsic stacking fault on (1 1 1) in zinc-blende ZnTe"], "definition": "A segregation energy is that of the cell with the guest at a site, less that with it at the reference, 13.7 Å from the fault's middle. A negative one means that the fault binds the guest. The record is for this charge alone, which needn't be the stable one.", "method": "r²SCAN, with plane waves and PAW, in a fixed periodic cell of 192 sites, in which the faults lie 28 Å apart and the guest 15.0 Å from its images. The learned potential PET-MAD, which knows no charge, relaxed 20 starts, with the guest or its neighbours pushed off each site. r²SCAN relaxed every atom, from each ideal site, shaken and without symmetry. The plane waves faded out smoothly about a cutoff of 390 eV, with Gaussian smearing of 0.01 eV, and energies are taken to zero width. The k-mesh was 2×2×1, shifted off Γ. The DFT code's search for lower electronic states ran on each final structure, and included magnetic ones. HSE06 and PBEsol repeated the main sites as single points on r²SCAN's structures, at 330 and 330 eV. The structures were scaled by 0.992 for PBEsol, which brings the pure host to that functional's own volume. There is no spin–orbit coupling, and no vibration or temperature. Neighbours are listed out to 3.23 Å, or to 1.22 times the nearest one's distance if that is more.", "known_errors": "No segregation energy has been checked against a measurement. Wider or longer cells moved ten guests' energies by 0.003 eV (3%) on average, and at most by 0.019. A search with about three times the starts, and harder shakes, changed one of 32 cases drawn at random by over 0.01 eV: an interstitial H, by 0.08. None of those guests had a lone pair.", "segregation_energy_on_the_site_nearest_the_fault's_middle_eV": {"r2SCAN": -0.015, "HSE06": -0.01, "PBEsol": -0.012}, "agreement": "A method is within 0.01 of zero, so the sign is unsure. They span 0.005, or 41% of their mean size.", "sites": [{"height_ang": 0.45, "segregation_energy_eV": {"r2SCAN": -0.015, "HSE06": -0.01, "PBEsol": -0.012}, "r2SCAN": {"without_the_guest": {"stacking": "hexagonal", "neighbours_ang": "4 Te at 2.652", "bader_charge_e": 0.61}, "neighbours_ang": "1 Te at 2.800, 3 Te at 2.809", "move_off_the_site_ang": 0.02, "bader_charge_e": 0.17, "gap_on_a_mesh_that_misses_the_band_edges_eV": 2.31}}, {"height_ang": -3.1, "segregation_energy_eV": {"r2SCAN": -0.012, "HSE06": -0.01, "PBEsol": -0.011}, "r2SCAN": {"without_the_guest": {"stacking": "hexagonal", "neighbours_ang": "3 Te at 2.649, 1 Te at 2.656", "bader_charge_e": 0.61}, "neighbours_ang": "3 Te at 2.803, 1 Te at 2.809", "move_off_the_site_ang": 0.0, "bader_charge_e": 0.16, "gap_on_a_mesh_that_misses_the_band_edges_eV": 2.35}}, {"height_ang": 3.99, "segregation_energy_eV": {"r2SCAN": -0.001}, "r2SCAN": {"without_the_guest": {"stacking": "cubic", "neighbours_ang": "4 Te at 2.648", "bader_charge_e": 0.61}, "neighbours_ang": "1 Te at 2.796, 3 Te at 2.806", "move_off_the_site_ang": 0.02, "bader_charge_e": 0.17, "gap_on_a_mesh_that_misses_the_band_edges_eV": 2.31}}, {"height_ang": 11.05, "segregation_energy_eV": {"r2SCAN": 0.0}, "r2SCAN": {"without_the_guest": {"stacking": "cubic", "neighbours_ang": "4 Te at 2.648", "bader_charge_e": 0.61}, "neighbours_ang": "4 Te at 2.802", "move_off_the_site_ang": 0.0, "bader_charge_e": 0.16, "gap_on_a_mesh_that_misses_the_band_edges_eV": 2.35}}, {"height_ang": -13.7, "role": "the reference", "stands_at_eV": 0.0, "r2SCAN": {"without_the_guest": {"stacking": "cubic", "neighbours_ang": "4 Te at 2.648", "bader_charge_e": 0.61}, "neighbours_ang": "4 Te at 2.802", "move_off_the_site_ang": 0.0, "bader_charge_e": 0.16, "gap_on_a_mesh_that_misses_the_band_edges_eV": 2.36}}], "change_in_the_fault's_energy_for_each_percent_of_those_sites_mJ_per_m2": {"about": "It's an estimate for dilute guests spread at random, with no segregation. One part sums the energies on the 3 atomic planes of Zn nearest the fault, and is uncertain by about 0.1, from the reference alone. The other is from the clean fault's energies in the DFT code under biaxial strains of ±2%, as each per cent changes the lattice by +0.072%, taken as alike along all axes.", "r2SCAN": 0.0, "its_parts": {"from_the_sites": -0.3, "from_the_lattice": 0.3}}, "relaxation_volume_at_the_reference_from_the_cell's_pressure_r2SCAN_ang3": 12.3, "clean_fault_r2SCAN": {"energy_mJ_per_m2": 22.3, "expansion_along_the_normal_ang": 0.034, "volume_for_each_site_ang3": 28.61}, "perfect_crystal_r2SCAN": {"space_group": "F-43m (216)", "unstrained_cell_to_which_the_indices_refer": {"a_ang": 6.114, "b_ang": 6.114, "c_ang": 6.114, "alpha": 90.0, "beta": 90.0, "gamma": 90.0}, "bulk_modulus_at_fixed_shape_and_sites_GPa": 50, "unstrained_gap_eV": 1.8}, "structures_r2SCAN": {"about": "The atoms are those nearest the guest, in Å from it, with z along the fault's normal.", "cell_ang": [[12.97, -7.488, 0.0], [0.0, 14.977, 0.0], [0.0, 0.0, 28.275]], "at_a_height_of_0.45_ang": ["Hg 0.000 0.000 0.000", "Te 0.000 0.000 2.800", "Te -2.285 -1.320 -0.962", "Te -0.001 2.639 -0.962", "Te 2.285 -1.320 -0.962", "Zn 2.179 3.780 -0.018", "Zn 4.363 -0.003 -0.018", "Zn 2.183 -3.778 -0.018", "Zn -4.363 -0.003 -0.018", "Zn -2.187 -1.263 3.559", "Zn 0.000 2.525 3.559", "Zn 2.187 -1.263 3.559", "Zn -2.184 -3.778 -0.018", "Zn -2.180 3.780 -0.018", "Zn 0.000 2.518 -3.604", "Zn -2.181 -1.260 -3.605", "Zn 2.181 -1.260 -3.605", "Te 0.000 0.000 -4.439"], "at_the_reference": ["Hg 0.000 0.000 0.000", "Te 0.001 0.000 2.802", "Te 2.286 1.320 -0.941", "Te 0.000 -2.640 -0.941", "Te -2.285 1.320 -0.942", "Zn -4.362 0.001 -0.003", "Zn -2.182 3.778 -0.003", "Zn 2.182 3.779 -0.003", "Zn 4.363 0.000 -0.003", "Zn -2.181 -3.779 -0.003", "Zn 2.182 -3.778 -0.002", "Zn -2.184 -1.262 3.564", "Zn 0.001 2.523 3.563", "Zn 2.186 -1.261 3.564", "Zn 2.183 1.260 -3.574", "Zn 0.001 -2.520 -3.574", "Zn -2.182 1.260 -3.575"]}, "run_times": ["r²SCAN relaxation of the perfect crystal, in the DFT code (2 atoms): 9 s on 8 vCPUs (AMD EPYC).", "r²SCAN relaxation of a fault, with single points of it and of the perfect crystal, in the DFT code (16 atoms): 59 s on 16 vCPUs (AMD EPYC).", "a search of a guest's sites and forms on the learned potential PET-MAD (192 atoms): 109 s on 16 vCPUs (AMD EPYC).", "r²SCAN runs of the wide cell without a guest, in the DFT code, 2 runs (192 atoms): 53 to 347 s each on 16 vCPUs (Intel Xeon).", "r²SCAN relaxation and single point of a guest at one site, in the DFT code, 5 runs (192 atoms): 426 to 1,125 s each on 16 vCPUs (AMD EPYC, Intel Xeon).", "HSE06 single points on r²SCAN's structures, in the DFT code (192 atoms): 2,697 s on 32 vCPUs (AMD EPYC).", "PBEsol search for the perfect crystal's volume, in the DFT code (2 atoms): 5 s on 8 vCPUs (AMD EPYC).", "PBEsol single points on r²SCAN's structures, in the DFT code, 3 runs (192 atoms): 293 to 346 s each on 16 vCPUs (AMD EPYC 9755, Intel Xeon 6975P-C)."]}